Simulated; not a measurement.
{"formula": "CaMo2O5(SeO3)2", "space_group": "P-1", "property": "orbital make-up of the electronic states", "method": {"name": "r²SCAN+rVV10, with Löwdin's projections of the states", "program": "our DFT code", "known_error": "In our tests on 61 crystals, our DFT code and VASP agreed within 0.05 eV on a centre and 1 point on a share nine times in ten, but another choice of orbitals often changes a share by 10 to 60% of itself, and typically moves a centre by 0.1 eV, or by 0.3 for an early metal's d and 0.7 for a metal's p."}, "notes": ["Our DFT code projects the states on free atoms' orbitals, made orthogonal by Löwdin's method, and our own script averages over energy, so counts and shares are approximate.", "A shell's centre is the mean energy of the middle 80% of its filled states, over all its element's atoms, and its marks are the means around their 10% and 90% points. Its count includes its share of the bonds, so a formally empty shell has one too.", "What a shell has below the lowest energy that is counted, as in the 2s bands of N, O and F, is left out, so its count can be short.", "Energies are from the valence-band top, and states are counted down to −12 eV. A shell may have gaps between its marks, so its centre is a mean and needn't be a level. Weight in a distant band can pull a mark far out, and the centre too.", "The shares of the highest filled and the lowest empty state are means over any states that are degenerate with them. Those within 0.3 eV can differ, since a flatter band nearby can outweigh that state.", "The rest of the states lies in shells that aren't named, such as most elements' outer s, or in no orbital, as between the atoms. Most metals' empty p shells aren't projected on, so their neighbours' counts and shares take in part of that weight.", "The empty d shell of Ca is projected on for the shares, and not for the counts.", "The d shell of Ca is wide enough to take in part of the neighbours' states, so its weight in the filled states can be too high.", "These states are calculated without spin–orbit coupling, which would split Se 4p.", "The remaining notes are on the crystal's structure and ground state.", "The gap in r²SCAN+rVV10 is typically 20 to 30% too narrow, by our tests."], "values": {"filled_shells": {"Mo 4d": {"electrons_per_atom": 3.4, "centre_eV": -4.09, "lower_mark_eV": -6.0, "upper_mark_eV": -2.5}, "Se 4p": {"electrons_per_atom": 2.1, "centre_eV": -4.7, "lower_mark_eV": -6.6, "upper_mark_eV": -1.2}, "O 2p": {"electrons_per_atom": 4.8, "centre_eV": -2.56, "lower_mark_eV": -5.6, "upper_mark_eV": -0.7}}, "shares_within_0.3_eV_of_the_valence_band_top_percent": {"O 2p": 77, "Se 4p": 11, "Mo 4d": 1, "Ca 3d": 1, "the rest": 11}, "shares_within_0.3_eV_of_the_conduction_band_bottom_percent": {"Mo 4d": 60, "O 2p": 31, "Se 4p": 4, "the rest": 4}, "shares_of_the_highest_filled_state_percent": {"O 2p": 75, "Se 4p": 12, "Ca 3d": 1, "Mo 4d": 1, "the rest": 11}, "shares_of_the_lowest_empty_state_percent": {"Mo 4d": 61, "O 2p": 28, "Se 4p": 5, "Ca 3d": 1, "the rest": 5}}, "structure": {"cell": {"a": 7.937, "b": 7.759, "c": 8.572, "alpha": 66.21, "beta": 84.49, "gamma": 67.46}, "sites": [["Ca", "2i", 0.2282, 0.066, 0.4782], ["Mo", "2i", 0.03, 0.7799, 0.942], ["Mo", "2i", 0.3732, 0.2267, 0.7957], ["Se", "2i", 0.2248, 0.7348, 0.3265], ["Se", "2i", 0.4519, 0.7434, 0.847], ["O", "2i", 0.0485, 0.2547, 0.218], ["O", "2i", 0.0942, 0.8267, 0.4592], ["O", "2i", 0.0985, 0.894, 0.1304], ["O", "2i", 0.1697, 0.2328, 0.9233], ["O", "2i", 0.1985, 0.5547, 0.0613], ["O", "2i", 0.2175, 0.8784, 0.7916], ["O", "2i", 0.2684, 0.2691, 0.6098], ["O", "2i", 0.3721, 0.8607, 0.2994], ["O", "2i", 0.3919, 0.45, 0.7667], ["O", "2i", 0.4772, 0.9003, 0.9352], ["O", "2i", 0.4815, 0.1656, 0.3484]], "relaxed_in": "r²SCAN+rVV10", "starting_structure": "a guess, made by putting other elements into another crystal's structure, and relaxing or resizing it with learned potentials"}, "ground_state": {"method": "r²SCAN+rVV10", "program": "our DFT code", "energy_above_hull_meV_per_atom": 2, "magnetic_order": "none"}, "run_times": {"this_property": ["Our DFT code, r²SCAN+rVV10 single point with density of states, 2 runs (32 atoms, 4×4×4 k-mesh, 504-point k-mesh for the density of states): 2.3 min each on 16 vCPUs (AMD EPYC).", "Of these, the runs added for the analysis of the shells (methods run: r²SCAN+rVV10) used 37 vCPU-minutes.", "Of these, the runs added for the analysis of the band edges (methods run: r²SCAN+rVV10) used 37 vCPU-minutes.", "A calculation may also rest on runs that weren't added for it."]}}